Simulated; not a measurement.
{"reaction": "IrF6 + AlCl3 → IrClF5 + AlCl2F", "what": "Exchange of ligands in the gas: F on Ir changes places with Cl on the Al of AlCl3.", "about": "One reaction of two uncharged molecules in the gas. The first is a precursor for atomic layer or chemical vapour deposition, a fragment of one or the product of its earlier exchanges, and the other a co-reactant, etchant, by-product or radical that it may meet. Such reactions run where doses overlap, and are only analogues of those on a surface. The reaction was listed by rule, so the same pair may react faster in another way, and its molecules may never have been made. Each is taken as a monomer, though some, such as BH3 and many of Al's, dimerise. Formulas show which atoms are joined, and no multiple bonds.", "method": {"program": "PySCF 2.15.1, in Gaussian basis sets with density fitting. Elements beyond Kr have scalar-relativistic core potentials, and lighter ones no relativity.", "search": "The learned potential OrbMol-v2 searched each molecule's shapes, conformers and spins. It sought the path from random guesses with the bonds half made, and by drawing the free molecules together, and followed each saddle down on both sides. Isomers of one complex are taken to interconvert freely.", "structures": "The lowest few forms of each molecule and the lowest path's saddles were relaxed in ωB97X-D3(BJ), in def2-TZVP with def2-SVP on C and H. So were that path's intermediates, and the reactants' complex and the deepest one where the potential binds them by over 34 kJ/mol, in one whole spin. That functional also gave the harmonic vibrations (by finite differences), the dipoles, the Mayer bond orders and the Hirshfeld charges, whose free atoms are spherical, spin-restricted Hartree–Fock ones.", "energies": "Single points on those structures in def2-TZVPD, with no counterpoise correction. ωB97M-V is the main method, and each molecule has the spin that is lowest in it. Open shells are unrestricted, and so is a singlet saddle, pair's complex or molecule with a partly filled d shell, where ωB97X-D3(BJ) finds that lower. Those states were tested for stability only in that functional, from which the others start. The d⁰ molecules of Cr, Ru and Os were tested too, unless a doubt says otherwise, but are taken as open shells only where all four functionals prefer that by 8 kJ/mol or more, since exact exchange favours it. Other singlet molecules are restricted and untested. r²SCAN has no exact exchange, and usually puts barriers too low. Spin–orbit coupling is left out, but for the levels of free O, OH and halogen atoms, which are from separate first-order PBE0 runs in our DFT code.", "CCSD(T)": "On restricted Hartree–Fock orbitals with a frozen core, in def2-TZVPP, plus MP2's change on going to def2-QZVPP. It isn't extrapolated to a complete basis. Transition metals' outer s and p shells, and the d shells of Ga to Br and In to I, are correlated in these valence bases with no counterpoise correction, which overbinds their saddles and complexes (by up to 26 kJ/mol, or 39%, in a few tests in MP2).", "thermal_terms": "Ideal gases at 1 bar, of rigid rotors with unscaled harmonic vibrations, each in one conformer. The entropy of modes under about 100 cm⁻¹ is damped by Grimme's formula. All the methods share these terms.", "rates": "Transition-state theory from the free reactants over each saddle, with Eckart's tunnelling. That is in series with their meeting, as hard spheres 5 Å across, and with the products' parting, by detailed balance with such a meeting (or for a single product, with its falling apart at kT/h). They're forward rates, in the limit of high pressure, with any complex in a steady state. An error of 10 kJ/mol changes one eightfold at 300 °C. The shared entropies' error can be tenfold too, and isn't in the spread."}, "known_errors": ["Against measurements on small molecules, ωB97M-V missed three of our five marks. Its reaction enthalpies are off by 7 kJ/mol on average (8%) in 27 cases with no transition metal, which passed, and by 20 (24%) in 14 with one, which missed. Its 16 rates of abstraction are off threefold on average, which passed. Its 12 other rates are off twentyfold, and their changes between like cases by 106%, which missed. The worst are its only two of transition metals: Ti(NMe2)4 with NH3 is ten million times too slow, for no known reason, and Fe(CO)4 with H2, which changes spin, 20,000 times too fast. Its 20 activation energies are off by 7 kJ/mol (42%), which missed. In that order CCSD(T), which lacks that Ti case, is off by 6%, 16%, elevenfold, eightfold and 21%. Four more cases have no calculated rate. Nearly all the rates are of silanes and germanes, and none is of Mo, W, Ru, Rh or Ir, nor of an exchange between centres, a silylation, an addition to an oxo or a transfer of O.", "In 47 random cases with a rate, most of them small, a separate search from other random starts gave one over ten times higher in 1 (2%), by 300,000 times, and over ten times lower in 2.", "DFT refines only the potential's lowest saddle for a stage, unless that fails. "], "molecules": {"IrF6": {"spin": "quartet", "reacting_bonds": ["Ir–F 1.83 Å, order 0.96"], "charges_e": ["Ir +0.87"], "dipole_D": 0.0, "symmetry_number": 24}, "AlCl3": {"spin": "singlet", "reacting_bonds": ["Al–Cl 2.07 Å, order 1.27"], "charges_e": ["Al +0.54"], "dipole_D": 0.0, "symmetry_number": 6}, "IrClF5": {"spin": "quartet", "reacting_bonds": ["Ir–Cl 2.19 Å, order 1.17"], "charges_e": ["Ir +0.78"], "dipole_D": 1.96, "symmetry_number": 4}, "AlCl2F": {"spin": "singlet", "reacting_bonds": ["Al–F 1.64 Å, order 1.15"], "charges_e": ["Al +0.64"], "dipole_D": 0.42, "symmetry_number": 2}}, "reaction_enthalpy_at_298_K_kJ_mol": {"ωB97M-V": -53.5, "PW6B95-D3(BJ)": -63.6, "PBE0-D3(BJ)": -58.1, "r²SCAN-D4": -57.5, "CCSD(T)": -66.6, "range": "13.1 kJ/mol, 22% of their mean size", "signs": "agree"}, "of_which_zero_point_kJ_mol": -0.9, "reaction_entropy_at_298_K_J_mol_K": 24.5, "ωB97M-V_reaction_free_energy_at_1_bar_kJ_mol": {"100 °C": -62.6, "200 °C": -65.1, "300 °C": -67.7, "400 °C": -70.2}, "paths": [{"whole_spin": "quartet", "tries": 240, "path": "The lowest found. A lower one may exist.", "stages": [{"saddle_between": "the reactants' complex and the products' complex, by descents in DFT", "imaginary_mode_cm-1": "102i", "enthalpy_over_the_free_reactants_at_298_K_kJ_mol": {"ωB97M-V": 16.5, "PW6B95-D3(BJ)": 14.4, "PBE0-D3(BJ)": 43.5, "r²SCAN-D4": 70.8, "range": "56.4 kJ/mol, 155% of their mean size", "signs": "agree"}, "of_which_zero_point_kJ_mol": -0.5, "entropy_at_298_K_J_mol_K": -138.2, "parting": ["Ir–F 2.96 Å, order 0.05", "Al–Cl 2.24 Å, order 0.74"], "forming": ["Ir–Cl 3.27 Å, order 0.12", "Al–F 1.67 Å, order 1.03"], "other_bonds_between_the_two": ["F–Al 1.96 Å, order 0.44"], "charge_on_the_first_reactants_atoms_e": -0.12, "spin_on_them": 2.01, "structure_Å": "Ir 0.00 0.00 0.00; F 0.62 -1.63 0.64; F 1.62 0.29 -0.79; F -0.66 -0.77 -1.52; F -1.02 2.06 1.86; F -1.56 -0.26 0.88; F -0.58 1.77 -0.62; Al -0.36 3.14 0.77; Cl -1.30 4.63 -0.34; Cl 1.80 2.57 0.90; Cl 0.78 4.45 2.36"}], "lowest_complexes_found": [{"what": "the products' complex", "enthalpy_over_the_free_reactants_at_298_K_kJ_mol": {"ωB97M-V": -185.5, "PW6B95-D3(BJ)": -192.6, "PBE0-D3(BJ)": -163.3, "r²SCAN-D4": -134.1, "range": "58.5 kJ/mol, 35% of their mean size", "signs": "agree"}, "entropy_at_298_K_J_mol_K": -139.4, "parting": ["Ir–F 3.96 Å, order 0.00", "Al–Cl 3.67 Å, order 0.00"], "forming": ["Ir–Cl 2.18 Å, order 1.19", "Al–F 1.64 Å, order 1.18"], "other_bonds_between_the_two": ["F–Al 1.81 Å, order 0.66", "F–Al 1.86 Å, order 0.60", "F–Cl 4.02 Å, order 0.13"], "charge_on_the_first_reactants_atoms_e": -0.43, "spin_on_them": 1.67}, {"what": "the reactants' complex", "enthalpy_over_the_free_reactants_at_298_K_kJ_mol": {"ωB97M-V": -126.9, "PW6B95-D3(BJ)": -123.7, "PBE0-D3(BJ)": -99.3, "r²SCAN-D4": -68.9, "range": "58.0 kJ/mol, 55% of their mean size", "signs": "agree"}, "entropy_at_298_K_J_mol_K": -138.3, "parting": ["Ir–F 2.02 Å, order 0.40", "Al–Cl 2.20 Å, order 0.83"], "forming": ["Ir–Cl 4.33 Å, order 0.00", "Al–F 1.82 Å, order 0.65"], "other_bonds_between_the_two": ["F–Al 1.87 Å, order 0.58"], "charge_on_the_first_reactants_atoms_e": -0.15, "spin_on_them": 2.0}]}], "rates": {"°C": [100, 200, 300, 400], "log10_rate_constant_cm3_per_molecule_and_s": {"ωB97M-V": [-16.1, -15.5, -15.1, -14.8], "PW6B95-D3(BJ)": [-15.8, -15.3, -14.9, -14.6], "PBE0-D3(BJ)": [-19.8, -18.5, -17.6, -16.9], "r²SCAN-D4": [-23.7, -21.5, -20.1, -19.0], "range": [7.9, 6.2, 5.2, 4.4]}, "ωB97M-V_log10_chance_per_collision": [-6.4, -5.9, -5.6, -5.3], "ωB97M-V_limited_at_300_°C_by": "a saddle", "ωB97M-V_tunnelling_factor_at_the_highest_saddle": [1.0, 1.0, 1.0, 1.0]}, "doubts": ["An open 5d shell has strong spin–orbit coupling, which is left out, and can move these energies by tens of kJ/mol.", "Some of these results are doubtful; see the notes after them."], "notes_on_the_results": {"doubts": ["At 100 °C and 1 bar a complex's free energy in ωB97M-V is 70 kJ/mol under both the free reactants' and the products'. So once collisions have cooled it the pair can be held there, and the products may come far more slowly than this rate, which counts only free reactants."]}, "run_times": ["search over shapes, conformers and spins, with the learned potential OrbMol-v2, 4 runs (4 to 7 atoms): 13 to 34 s each on 4 vCPUs (AMD EPYC, Intel Xeon).", "ωB97X-D3(BJ) relaxations and vibrations, and single points in four functionals, in PySCF, 2 runs (7 atoms): 3,245 to 5,541 s each on 16 vCPUs (AMD EPYC).", "ωB97X-D3(BJ) relaxations and vibrations, and single points in four functionals, in PySCF, 2 runs (4 atoms): 68 to 91 s each on 4 vCPUs (AMD EPYC).", "search for a reaction's path, with the learned potential OrbMol-v2, 2 runs (11 atoms): 407 to 587 s each on 16 vCPUs (AMD EPYC).", "ωB97X-D3(BJ) saddle search and vibrations, and single points in four functionals, in PySCF (11 atoms): 5,648 s on 16 vCPUs (AMD EPYC).", "ωB97X-D3(BJ) relaxation of a complex, its vibrations, and single points in four functionals, in PySCF, 2 runs (11 atoms): 2,930 to 4,057 s each on 16 vCPUs (AMD EPYC, Intel Xeon).", "CCSD(T) in a triple-zeta basis, and MP2 in that and a quadruple-zeta one, in PySCF, 2 runs (7 atoms): 3,029 to 5,488 s each on 16 vCPUs (AMD EPYC).", "CCSD(T) in a triple-zeta basis, and MP2 in that and a quadruple-zeta one, in PySCF, 2 runs (4 atoms): 62 to 81 s each on 4 vCPUs (AMD EPYC)."]}